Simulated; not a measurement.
{"material": "Fdd2 Y₃Ge₅(011) on Fm-3m CrN(100)", "family": "metals on semiconductors and insulators", "design": {"substrate": "CrN", "film": "Y3Ge5", "fit": 1}, "method": "One abrupt interface between two stoichiometric slabs in vacuum, at 0 K, with the film strained to the substrate. Indices are on the axes of each space group's standard setting. Each crystal was relaxed beforehand in r²SCAN+rVV10 in VASP. The learned potential PET-MAD ranked its faces and endings, and with D3 chose the arrangement, and but for magnetic metals and some other magnets set the film's thinning and inner displacements and each slab's far face, which DFT holds as they are. r²SCAN+rVV10 in our DFT code (PAW, 480 eV, dipole correction) relaxed up to 6 Å on each side of the interface, and the same atoms of each slab alone, for up to three pairs of endings. The values are those of the pair with the highest work of separation less the cost of its two cuts, which is the potential's less what the bare slabs gain in DFT. Band edges are those of the unstrained bulk crystals in HSE06, plus any spin–orbit shift from r²SCAN in VASP, lined up by the atoms' potentials in each slab's middle, and followed to the interface along any field there.", "check_against_measurements": {"summary": "The barriers were compared with published measurements on 249 pairs, whatever face was measured and with a pair's two barriers related by its measured gap, and were 0.45 eV off for electrons and 0.53 for holes (root mean square), with the largest misses on wide gaps. Their differences between two substrates under one metal beat predicting none, though for electrons only narrowly without the gaps of over 5 eV, but those between two metals on one substrate didn't: they were 0.44 eV off against 0.38, though 70% of those measured at 0.2 eV or more had the right sign. The works were compared with those of 62 pairs, mostly from liquid drops on ceramics or glass and then raised by 28% (the median by which the solid metals' calculated surface energies exceed their liquids' measured surface tensions), and were 0.76 J/m² too high on average, most of all on nitrides, SiC and diamond, and their differences were worse than predicting none (1.04 against 0.54 J/m²). The dipole is unchecked. Where two metals' barriers were calculated to differ by 0.65 eV or more, the measured difference was typically a third of that, so a ranking of metals is the calculation's, and may not hold in real contacts. The 25 electron barriers that were calculated at 0.6 eV or less, with 1.5 eV or more for holes, were 0.5 eV too low on average. About a fifth of the library was added after this comparison: most of its magnets, ordered alloys and semimetals, every crystal of over 24 atoms, and those with Pr, Nd or a noble gas. Eleven electron barriers with those metals, seven of them Cr's, were then 0.77 eV off, or 0.43 without Cr on BN, which was 2.2 eV too low. Three more were stopped unfinished.", "properties": {"electron barrier": {"bar": "missed, with an error in a change of substrate of 0.63 eV, against a bar of 0.40 and 1.31 for predicting no change", "least_change_taken_as_resolved": "0.65 eV"}, "hole barrier": {"bar": "missed, with an error in a change of substrate of 0.80 eV, against a bar of 0.40 and 1.71 for predicting no change", "least_change_taken_as_resolved": "0.8 eV"}}, "failed": {"a barrier's change between two metals on one substrate": "an error of 0.44 eV, against a bar of 0.40 and 0.38 for predicting no change", "work of separation": "an error in a change of 1.04 J/m², against a bar of 0.45 and 0.54 for predicting no change"}}, "known_limit": "Against measurements of liquid metals on crystals with a gap, this method's works of separation did worse than predicting no change. They are those of ideal, clean faces, and can be many times the measured ones, above all on diamond, SiC and nitrides. Our DFT code often warns that a k-mesh, which is shifted off Γ, lacks the crystal's symmetry. For 107 bulk crystals with that warning, the HSE06 gaps were within 0.1 eV of VASP's. Its effect on the slabs is untested.", "warnings": ["Real CrN has another antiferromagnetic order than this one.", "HSE06 can miss a magnet's gap by over 1 eV. It makes those of iron(III)'s and chromium(III)'s oxides too wide, and those of manganese(II)'s compounds too narrow.", "Nothing tests whether the two crystals would react, or whether this interface could be grown. Other faces, endings or oxygen contents can give very different values."], "caution": "Some of these results are doubtful; see the notes after them.", "substrate": {"formula": "CrN", "space_group": "Fm-3m", "lattice_lengths_A": [4.15, 4.15, 4.15], "face": "(100)", "cells_in_the_ending": 1, "outer_planes_before_relaxing": "Cr₂N₂, Cr₂N₂ at 2.1 Å", "hse06_gap_eV": 1.62, "r2scan_rvv10_gap_without_spin_orbit_coupling_eV": 0.29, "spin_orbit_coupling_included": false, "bare_ionisation_energy_eV": 4.92, "bare_electron_affinity_eV": 3.3}, "film": {"formula": "Y3Ge5", "space_group": "Fdd2", "lattice_lengths_A": [5.744, 17.311, 13.691], "face": "(011)", "cells_in_the_ending": 1, "outer_planes_before_relaxing": "Ge₂, Y₂ at 0.9 Å, Ge₂ at 1.4 Å, Ge₂ at 1.7 Å", "note": "The lattice lengths are the unstrained crystal's, and the bare levels the strained film's.", "bare_work_function_eV": 4.37}, "fit": "1 cell of Y₃Ge₅(011) on 4 of CrN(100), with [100] along [011], in 68.8 Å² and 224 atoms; the film is strained by +4.5% and +3.9% in the plane and −2.3% along its normal", "values": {"electron_barrier_eV": 0.38, "hole_barrier_eV": 1.24, "work_of_separation_J_per_m2": 1.49, "shortest_distance_across_A": 1.96, "interface_dipole_eV": 0.69}, "standard_errors": {"electron_barrier_eV": 0.2, "hole_barrier_eV": 0.2, "interface_dipole_eV": 0.2}, "definitions": {"electron_barrier_eV": "The substrate's conduction edge less the Fermi level.", "hole_barrier_eV": "The Fermi level less the substrate's valence edge.", "work_of_separation_J_per_m2": "The energy to part the interface into two relaxed slabs, with the film still strained.", "shortest_distance_across_A": "The shortest distance between an atom of the substrate and one of the film.", "interface_dipole_eV": "How far joining raises the film's levels against the substrate's, from where a common vacuum level puts them.", "standard_errors": "Rough allowances for tied endings, a field in a slab, charge in r²SCAN's bands or a semimetal's gap on the k-mesh. They aren't statistical, and leave out the method's own error."}, "search": ["the learned potential PET-MAD, with D3's dispersion, relaxed 32 placings of 2 pairs of endings, and has a work of separation of 0.86 J/m² for this one", "CrN ends, before relaxing and in one cell of its face, in Cr₂N₂, Cr₂N₂ at 2.1 Å", "Y₃Ge₅ ends, before relaxing and in one cell of its face, in Ge₂, Y₂ at 0.9 Å, Ge₂ at 1.4 Å, Ge₂ at 1.7 Å", "the potential has no spin, and was given Al in place of Cr", "in the search, magnetic CrN kept its bulk's structure throughout"], "other_endings": ["in the same DFT with Y₃Ge₅ ending in Y₂, Ge₂ at 0.5 Å, Ge₂ at 0.8 Å, Y₂ at 1.8 Å, which ranks 0.11 J/m² behind: electron barrier 0.55 eV, hole barrier 1.07 eV, dipole −0.73 eV and work of separation 1.37 J/m² (its joined cell's furthest atom, of Ge, moved 0.30 Å)"], "bonding": "shortest distance across 1.96 Å (Ge–N, the film's atom first); contacts within 1.17 times their covalent radii and 0.7 Å of both atoms' shortest: Ge–N 2.9 per nm² at 1.96 Å, Y–N 2.9 per nm² at 2.39 Å, Ge–Cr 5.8 per nm² at 2.52–3.02 Å, Y–Cr 2.9 per nm² at 3.03 Å", "magnetism": ["bulk CrN is antiferromagnetic, with 2.8 µB on Cr, which came lowest from 3 collinear starts in VASP's r²SCAN before it was relaxed, by 23 meV for each magnetic atom; longer and non-collinear orders weren't tried, and the real crystal's may differ", "in our DFT code's spheres, which differ from VASP's, its magnetic atoms nearest the interface have 2.3 to 2.4 µB on Cr, against 2.3 µB on Cr at the bare face; inside the slab they have 2.3 to 2.4 µB on Cr", "CrN's cells are counted as magnetic ones, and its slab's moments needn't cancel", "with spins started as in the bulk, the joined cell has −0.7 µB, and its parts 0.0"], "moments_of_the_structures_atoms_bohr_magnetons": [2.42, -0.0, -2.42, 0.0, 2.35, 0.04, -2.35, -0.04, 2.37, -0.0, -2.37, 0.0, 2.36, -0.0, -2.36, 0.0, 2.36, 0.0, -2.37, -0.0, 2.36, 0.0, -2.37, -0.0, 2.37, -0.0, -2.37, -0.0, 2.36, 0.0, -2.33, -0.0, 2.35, 0.0, -2.35, 0.01, 2.27, -0.01, -2.34, 0.03, 2.33, 0.01, -2.38, -0.01, 2.42, -0.0, -2.42, 0.0, 2.35, 0.04, -2.35, -0.04, 2.37, -0.0, -2.37, 0.0, 2.36, -0.0, -2.36, 0.0, 2.36, 0.0, -2.37, -0.0, 2.36, 0.0, -2.37, -0.0, 2.37, -0.0, -2.37, -0.0, 2.36, 0.0, -2.34, -0.0, 2.35, 0.0, -2.35, 0.01, 2.28, -0.01, -2.34, 0.03, 2.33, 0.01, -2.38, -0.0, 2.42, -0.0, -2.42, 0.0, 2.35, 0.04, -2.35, -0.04, 2.37, -0.0, -2.37, 0.0, 2.36, -0.0, -2.36, 0.0, 2.36, 0.0, -2.36, -0.0, 2.36, 0.0, -2.37, -0.0, 2.37, -0.0, -2.37, -0.0, 2.37, 0.0, -2.34, 0.0, 2.33, 0.0, -2.35, 0.01, 2.28, -0.02, -2.34, 0.02, 2.31, 0.01, -2.35, -0.0, 2.42, -0.0, -2.42, 0.0, 2.35, 0.04, -2.35, -0.04, 2.37, -0.0, -2.37, 0.0, 2.36, -0.0, -2.36, 0.0, 2.36, 0.0, -2.36, -0.0, 2.36, 0.0, -2.37, -0.0, 2.37, -0.0, -2.37, -0.0, 2.36, 0.0, -2.33, 0.0, 2.33, 0.0, -2.35, 0.01, 2.27, -0.02, -2.34, 0.02, 2.31, 0.01, -2.35, -0.01, 0.0, 0.0, 0.0, 0.0, 0.0, 0.0, 0.0, 0.0, 0.0, 0.0, 0.0, 0.0, -0.0, -0.0, 0.0, 0.0, -0.0, -0.0, -0.0, -0.0, 0.0, 0.0, -0.0, -0.0, -0.0, -0.0, -0.0, -0.0, -0.0, -0.0, -0.0, -0.0, 0.01, 0.01, 0.0, 0.0, -0.01, -0.01, -0.0, -0.0, 0.01, 0.01, 0.0, 0.0, -0.02, -0.02, -0.01, -0.01], "structure": {"cell_A": [[5.971, 0.0, 0.0], [0.0, 11.531, 0.0], [0.0, 0.0, 50.4]], "symbols": "Cr N Cr N Cr N Cr N Cr N Cr N Cr N Cr N Cr N Cr N Cr N Cr N Cr N Cr N Cr N Cr N Cr N Cr N Cr N Cr N Cr N Cr N Cr N Cr N Cr N Cr N Cr N Cr N Cr N Cr N Cr N Cr N Cr N Cr N Cr N Cr N Cr N Cr N Cr N Cr N Cr N Cr N Cr N Cr N Cr N Cr N Cr N Cr N Cr N Cr N Cr N Cr N Cr N Cr N Cr N Cr N Cr N Cr N Cr N Cr N Cr N Cr N Cr N Cr N Cr N Cr N Cr N Cr N Cr N Cr N Cr N Cr N Cr N Cr N Cr N Cr N Cr N Cr N Cr N Cr N Cr N Cr N Cr N Cr N Cr N Cr N Cr N Cr N Y Y Ge Ge Ge Ge Y Y Ge Ge Ge Ge Y Y Ge Ge Y Y Ge Ge Ge Ge Y Y Ge Ge Ge Ge Y Y Ge Ge Y Y Ge Ge Ge Ge Y Y Ge Ge Ge Ge Y Y Ge Ge", "substrate_atoms": 176, "positions_from_the_learned_potential_A": [[2.99, 1.84, 6.73], [1.49, 3.28, 6.73], [2.99, 4.72, 6.73], [1.49, 0.4, 6.73], [1.49, 3.38, 8.8], [2.99, 4.83, 8.8], [1.49, 0.5, 8.8], [2.99, 1.94, 8.8], [2.99, 4.93, 10.88], [1.49, 0.61, 10.88], [2.99, 2.05, 10.88], [1.49, 3.49, 10.88], [1.49, 0.71, 12.95], [2.99, 2.15, 12.95], [1.49, 3.59, 12.95], [2.99, 5.03, 12.95], [2.99, 2.26, 15.02], [1.49, 3.7, 15.02], [2.99, 5.14, 15.02], [1.49, 0.82, 15.02], [1.49, 3.8, 17.09], [2.99, 5.24, 17.09], [1.49, 0.92, 17.09], [2.99, 2.36, 17.09], [2.99, 5.35, 19.17], [1.49, 1.02, 19.17], [2.99, 2.47, 19.17], [1.49, 3.91, 19.17], [1.49, 1.13, 21.24], [2.99, 2.57, 21.24], [1.49, 4.01, 21.24], [2.99, 5.45, 21.24], [2.99, 2.67, 23.31], [1.49, 4.12, 23.31], [2.99, 5.56, 23.31], [1.49, 1.23, 23.31], [1.49, 4.22, 25.38], [2.99, 5.66, 25.38], [1.49, 1.34, 25.38], [2.99, 2.78, 25.38], [0.0, 0.0, 27.46], [1.49, 1.44, 27.46], [0.0, 2.88, 27.46], [1.49, 4.32, 27.46], [2.99, 7.6, 6.73], [1.49, 9.05, 6.73], [2.99, 10.49, 6.73], [1.49, 6.16, 6.73], [1.49, 9.15, 8.8], [2.99, 10.59, 8.8], [1.49, 6.27, 8.8], [2.99, 7.71, 8.8], [2.99, 10.7, 10.88], [1.49, 6.37, 10.88], [2.99, 7.81, 10.88], [1.49, 9.25, 10.88], [1.49, 6.48, 12.95], [2.99, 7.92, 12.95], [1.49, 9.36, 12.95], [2.99, 10.8, 12.95], [2.99, 8.02, 15.02], [1.49, 9.46, 15.02], [2.99, 10.9, 15.02], [1.49, 6.58, 15.02], [1.49, 9.57, 17.09], [2.99, 11.01, 17.09], [1.49, 6.68, 17.09], [2.99, 8.13, 17.09], [2.99, 11.11, 19.17], [1.49, 6.79, 19.17], [2.99, 8.23, 19.17], [1.49, 9.67, 19.17], [1.49, 6.89, 21.24], [2.99, 8.34, 21.24], [1.49, 9.78, 21.24], [2.99, 11.22, 21.24], [2.99, 8.44, 23.31], [1.49, 9.88, 23.31], [2.99, 11.32, 23.31], [1.49, 7.0, 23.31], [1.49, 9.99, 25.38], [2.99, 11.43, 25.38], [1.49, 7.1, 25.38], [2.99, 8.54, 25.38], [0.0, 5.77, 27.46], [1.49, 7.21, 27.46], [0.0, 8.65, 27.46], [1.49, 10.09, 27.46], [5.97, 1.84, 6.73], [4.48, 3.28, 6.73], [5.97, 4.72, 6.73], [4.48, 0.4, 6.73], [4.48, 3.38, 8.8], [5.97, 4.83, 8.8], [4.48, 0.5, 8.8], [5.97, 1.94, 8.8], [5.97, 4.93, 10.88], [4.48, 0.61, 10.88], [5.97, 2.05, 10.88], [4.48, 3.49, 10.88], [4.48, 0.71, 12.95], [5.97, 2.15, 12.95], [4.48, 3.59, 12.95], [5.97, 5.03, 12.95], [5.97, 2.26, 15.02], [4.48, 3.7, 15.02], [5.97, 5.14, 15.02], [4.48, 0.82, 15.02], [4.48, 3.8, 17.09], [5.97, 5.24, 17.09], [4.48, 0.92, 17.09], [5.97, 2.36, 17.09], [5.97, 5.35, 19.17], [4.48, 1.02, 19.17], [5.97, 2.47, 19.17], [4.48, 3.91, 19.17], [4.48, 1.13, 21.24], [5.97, 2.57, 21.24], [4.48, 4.01, 21.24], [5.97, 5.45, 21.24], [5.97, 2.67, 23.31], [4.48, 4.12, 23.31], [5.97, 5.56, 23.31], [4.48, 1.23, 23.31], [4.48, 4.22, 25.38], [5.97, 5.66, 25.38], [4.48, 1.34, 25.38], [5.97, 2.78, 25.38], [2.99, 11.53, 27.46], [4.48, 1.44, 27.46], [2.99, 2.88, 27.46], [4.48, 4.32, 27.46], [5.97, 7.6, 6.73], [4.48, 9.05, 6.73], [5.97, 10.49, 6.73], [4.48, 6.16, 6.73], [4.48, 9.15, 8.8], [5.97, 10.59, 8.8], [4.48, 6.27, 8.8], [5.97, 7.71, 8.8], [5.97, 10.7, 10.88], [4.48, 6.37, 10.88], [5.97, 7.81, 10.88], [4.48, 9.25, 10.88], [4.48, 6.48, 12.95], [5.97, 7.92, 12.95], [4.48, 9.36, 12.95], [5.97, 10.8, 12.95], [5.97, 8.02, 15.02], [4.48, 9.46, 15.02], [5.97, 10.9, 15.02], [4.48, 6.58, 15.02], [4.48, 9.57, 17.09], [5.97, 11.01, 17.09], [4.48, 6.68, 17.09], [5.97, 8.13, 17.09], [5.97, 11.11, 19.17], [4.48, 6.79, 19.17], [5.97, 8.23, 19.17], [4.48, 9.67, 19.17], [4.48, 6.89, 21.24], [5.97, 8.34, 21.24], [4.48, 9.78, 21.24], [5.97, 11.22, 21.24], [5.97, 8.44, 23.31], [4.48, 9.88, 23.31], [5.97, 11.32, 23.31], [4.48, 7.0, 23.31], [4.48, 9.99, 25.38], [5.97, 11.43, 25.38], [4.48, 7.1, 25.38], [5.97, 8.54, 25.38], [2.99, 5.77, 27.46], [4.48, 7.21, 27.46], [2.99, 8.65, 27.46], [4.48, 10.09, 27.46], [0.63, 0.32, 43.67], [5.33, 6.09, 43.67], [3.6, 11.16, 43.49], [2.35, 5.39, 43.49], [0.64, 3.31, 43.39], [5.32, 9.08, 43.4], [3.61, 2.69, 42.41], [2.34, 8.46, 42.41], [3.64, 5.84, 41.33], [2.31, 0.07, 41.32], [0.4, 2.11, 41.12], [5.55, 7.88, 41.12], [0.8, 5.03, 40.58], [5.16, 10.8, 40.58], [4.09, 3.86, 39.77], [1.86, 9.62, 39.76], [3.68, 7.38, 38.76], [2.27, 1.62, 38.76], [0.73, 6.79, 38.16], [5.23, 1.03, 38.15], [3.72, 10.43, 37.97], [2.24, 4.67, 37.96], [0.63, 9.76, 37.1], [5.33, 3.99, 37.1], [0.75, 1.38, 36.14], [5.22, 7.15, 36.13], [3.34, 9.18, 35.8], [2.63, 3.42, 35.79], [3.77, 0.6, 35.37], [2.19, 6.37, 35.37], [1.07, 11.01, 34.48], [4.87, 5.22, 34.48], [0.66, 2.95, 33.52], [5.3, 8.72, 33.51], [3.59, 2.34, 32.85], [2.37, 8.11, 32.84], [0.69, 6.01, 32.73], [5.25, 0.24, 32.72], [3.61, 5.33, 31.89], [2.34, 11.09, 31.89], [3.73, 8.8, 30.73], [2.22, 3.03, 30.75], [0.39, 4.75, 30.56], [5.56, 10.51, 30.56], [1.08, 7.67, 30.2], [4.87, 1.9, 30.19], [4.35, 6.79, 29.48], [1.62, 1.03, 29.48]], "relaxed_positions_A": [[2.99, 1.84, 6.73], [1.49, 3.28, 6.73], [2.99, 4.72, 6.73], [1.49, 0.4, 6.73], [1.49, 3.38, 8.8], [2.99, 4.83, 8.8], [1.49, 0.5, 8.8], [2.99, 1.94, 8.8], [2.99, 4.93, 10.88], [1.49, 0.61, 10.88], [2.99, 2.05, 10.88], [1.49, 3.49, 10.88], [1.49, 0.71, 12.95], [2.99, 2.15, 12.95], [1.49, 3.59, 12.95], [2.99, 5.03, 12.95], [2.99, 2.26, 15.02], [1.49, 3.7, 15.02], [2.99, 5.14, 15.02], [1.49, 0.82, 15.02], [1.49, 3.8, 17.09], [2.99, 5.24, 17.09], [1.49, 0.92, 17.09], [2.99, 2.36, 17.09], [2.99, 5.35, 19.17], [1.49, 1.02, 19.17], [2.99, 2.47, 19.17], [1.49, 3.91, 19.17], [1.49, 1.13, 21.24], [2.99, 2.57, 21.24], [1.49, 4.01, 21.24], [2.99, 5.45, 21.24], [2.99, 2.68, 23.29], [1.49, 4.11, 23.28], [2.98, 5.56, 23.3], [1.49, 1.23, 23.31], [1.49, 4.23, 25.34], [2.98, 5.67, 25.37], [1.5, 1.34, 25.36], [2.99, 2.77, 25.41], [-0.03, -0.05, 27.43], [1.5, 1.46, 27.45], [0.02, 3.01, 27.39], [1.52, 4.35, 27.34], [2.99, 7.6, 6.73], [1.49, 9.05, 6.73], [2.99, 10.49, 6.73], [1.49, 6.16, 6.73], [1.49, 9.15, 8.8], [2.99, 10.59, 8.8], [1.49, 6.27, 8.8], [2.99, 7.71, 8.8], [2.99, 10.7, 10.88], [1.49, 6.37, 10.88], [2.99, 7.81, 10.88], [1.49, 9.25, 10.88], [1.49, 6.48, 12.95], [2.99, 7.92, 12.95], [1.49, 9.36, 12.95], [2.99, 10.8, 12.95], [2.99, 8.02, 15.02], [1.49, 9.46, 15.02], [2.99, 10.9, 15.02], [1.49, 6.58, 15.02], [1.49, 9.57, 17.09], [2.99, 11.01, 17.09], [1.49, 6.68, 17.09], [2.99, 8.13, 17.09], [2.99, 11.11, 19.17], [1.49, 6.79, 19.17], [2.99, 8.23, 19.17], [1.49, 9.67, 19.17], [1.49, 6.89, 21.24], [2.99, 8.34, 21.24], [1.49, 9.78, 21.24], [2.99, 11.22, 21.24], [2.98, 8.45, 23.29], [1.49, 9.88, 23.28], [2.99, 11.33, 23.3], [1.49, 7.0, 23.33], [1.49, 10.0, 25.35], [2.99, 11.43, 25.37], [1.48, 7.12, 25.4], [2.98, 8.54, 25.41], [0.03, 5.71, 27.43], [1.46, 7.25, 27.55], [-0.02, 8.78, 27.39], [1.5, 10.11, 27.37], [5.97, 1.84, 6.73], [4.48, 3.28, 6.73], [5.97, 4.72, 6.73], [4.48, 0.4, 6.73], [4.48, 3.38, 8.8], [5.97, 4.83, 8.8], [4.48, 0.5, 8.8], [5.97, 1.94, 8.8], [5.97, 4.93, 10.88], [4.48, 0.61, 10.88], [5.97, 2.05, 10.88], [4.48, 3.49, 10.88], [4.48, 0.71, 12.95], [5.97, 2.15, 12.95], [4.48, 3.59, 12.95], [5.97, 5.03, 12.95], [5.97, 2.26, 15.02], [4.48, 3.7, 15.02], [5.97, 5.14, 15.02], [4.48, 0.82, 15.02], [4.48, 3.8, 17.09], [5.97, 5.24, 17.09], [4.48, 0.92, 17.09], [5.97, 2.36, 17.09], [5.97, 5.35, 19.17], [4.48, 1.02, 19.17], [5.97, 2.47, 19.17], [4.48, 3.91, 19.17], [4.48, 1.13, 21.24], [5.97, 2.57, 21.24], [4.48, 4.01, 21.24], [5.97, 5.45, 21.24], [5.97, 2.68, 23.3], [4.48, 4.11, 23.28], [5.97, 5.56, 23.3], [4.48, 1.23, 23.33], [4.48, 4.23, 25.35], [5.97, 5.67, 25.39], [4.49, 1.35, 25.4], [5.97, 2.77, 25.37], [3.02, 11.49, 27.4], [4.51, 1.48, 27.55], [2.99, 2.97, 27.42], [4.47, 4.35, 27.37], [5.97, 7.6, 6.73], [4.48, 9.05, 6.73], [5.97, 10.49, 6.73], [4.48, 6.16, 6.73], [4.48, 9.15, 8.8], [5.97, 10.59, 8.8], [4.48, 6.27, 8.8], [5.97, 7.71, 8.8], [5.97, 10.7, 10.88], [4.48, 6.37, 10.88], [5.97, 7.81, 10.88], [4.48, 9.25, 10.88], [4.48, 6.48, 12.95], [5.97, 7.92, 12.95], [4.48, 9.36, 12.95], [5.97, 10.8, 12.95], [5.97, 8.02, 15.02], [4.48, 9.46, 15.02], [5.97, 10.9, 15.02], [4.48, 6.58, 15.02], [4.48, 9.57, 17.09], [5.97, 11.01, 17.09], [4.48, 6.68, 17.09], [5.97, 8.13, 17.09], [5.97, 11.11, 19.17], [4.48, 6.79, 19.17], [5.97, 8.23, 19.17], [4.48, 9.67, 19.17], [4.48, 6.89, 21.24], [5.97, 8.34, 21.24], [4.48, 9.78, 21.24], [5.97, 11.22, 21.24], [5.97, 8.45, 23.3], [4.48, 9.88, 23.28], [5.97, 11.33, 23.3], [4.48, 7.0, 23.31], [4.48, 9.99, 25.34], [5.97, 11.43, 25.39], [4.47, 7.11, 25.36], [5.97, 8.54, 25.37], [2.95, 5.73, 27.4], [4.47, 7.23, 27.45], [2.98, 8.73, 27.43], [4.45, 10.11, 27.34], [0.63, 0.2, 43.42], [5.33, 5.97, 43.43], [3.61, 11.04, 43.25], [2.36, 5.27, 43.25], [0.64, 3.19, 43.15], [5.32, 8.95, 43.15], [3.61, 2.57, 42.17], [2.34, 8.34, 42.17], [3.65, 5.71, 41.08], [2.32, -0.06, 41.08], [0.41, 1.99, 40.88], [5.56, 7.76, 40.88], [0.8, 4.91, 40.34], [5.16, 10.67, 40.34], [4.1, 3.74, 39.52], [1.86, 9.49, 39.52], [3.69, 7.25, 38.51], [2.28, 1.49, 38.51], [0.73, 6.67, 37.91], [5.24, 0.9, 37.91], [3.72, 10.31, 37.73], [2.24, 4.54, 37.72], [0.63, 9.63, 36.86], [5.33, 3.86, 36.86], [0.75, 1.26, 35.89], [5.22, 7.02, 35.89], [3.34, 9.05, 35.56], [2.63, 3.29, 35.55], [3.78, 0.48, 35.13], [2.19, 6.24, 35.13], [1.08, 10.88, 34.24], [4.88, 5.1, 34.24], [0.63, 2.83, 33.27], [5.34, 8.6, 33.27], [3.59, 2.22, 32.64], [2.38, 7.99, 32.63], [0.64, 5.9, 32.44], [5.32, 0.13, 32.44], [3.51, 5.22, 31.7], [2.45, 10.98, 31.7], [3.82, 8.66, 30.55], [2.14, 2.89, 30.56], [0.22, 4.58, 30.23], [5.75, 10.35, 30.23], [1.12, 7.53, 29.9], [4.85, 1.77, 29.9], [4.31, 6.62, 29.32], [1.66, 0.86, 29.31]], "largest_force_eV_per_A": 0.07}, "notes_on_the_results": {"warnings": ["The Fermi level has reached r²SCAN's own conduction band, whose carriers hold it back, so the barriers are less sure. The edges are read just behind the relaxed atoms."]}, "run_times": ["structure search with the learned potential PET-MAD and D3 (224 atoms): 268 s on 16 vCPUs (AMD EPYC).", "r²SCAN+rVV10 potentials and edges of a bulk crystal in our DFT code (4 atoms): 5 s on 16 vCPUs (AMD EPYC).", "HSE06 band edges of a bulk crystal in our DFT code (4 atoms): 26 s on 16 vCPUs (Intel Xeon).", "r²SCAN+rVV10 relaxation of a slab in our DFT code, 2 runs (224 atoms): 2,222 to 3,572 s each on 60 vCPUs (AMD EPYC).", "r²SCAN+rVV10 single point of a slab in our DFT code, 3 runs (176 to 224 atoms): 106 to 892 s each on 60 vCPUs (AMD EPYC).", "r²SCAN+rVV10 relaxation of a slab in our DFT code, 3 runs (48 to 176 atoms): 81 to 542 s each on 16 vCPUs (AMD EPYC, Intel Xeon).", "r²SCAN+rVV10 single point of a slab in our DFT code, 2 runs (48 atoms): 33 to 73 s each on 16 vCPUs (Intel Xeon)."]}